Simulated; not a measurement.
{"property": "ideal shear strength", "host": "C", "host_structure": "diamond-cubic", "load": "shear on (1 1 0) along [0 0 1]", "series": ["Ideal strengths of diamond-cubic C", "The ideal strength of diamond-cubic crystals in shear on (1 1 0) along [0 0 1]"], "definition": "The crystal's (1 1 0) planes, whose normal is z, are sheared evenly towards [0 0 1], which is x, with its atoms and the other five stresses relaxed. The ideal strength is the first peak of the true stress against the engineering strain, along a path that keeps the cell's periodicity and the symmetry that the load leaves. It is an upper bound for a crystal with no defects, and real ones usually fail far below it.", "method": "r²SCAN, PBEsol and RPBE each relaxed the crystal and followed its own path, in VASP 6.6.1 (a patched build), in a cell of 2 atoms with 21,952 k-points and Gaussian smearing of 0.1 eV. All values are from plane waves to 600 eV and the PAW dataset C_GW_new. Stresses were corrected for the basis's Pulay stress. An optimiser of ours relaxed whatever the load's symmetry leaves free, until what was left should change the stress by about 1% or 0.02 GPa, though a point, even the peak, can be some 6% high where the crystal is about to give way. The highest point was then nudged, within that symmetry, and relaxed again more tightly. A fall of under 2% or 0.03 GPa isn't counted as a peak. The peak is the highest calculated point, so its strain can be off by half a step, and its stress can be about 2% low. HSE06 is a single point at r²SCAN's peak, on 512 k-points. Its stress is the slope of its energy along that path, with r²SCAN's change to the finer mesh added, so it only estimates its own peak. The runs had no spin. r²SCAN's path was tested near its highest stress, and further back if it was unstable there. The test took the phonons by finite displacements (Phonopy), at the 16 wavevectors of a supercell of 32 atoms with 192 k-points, and long waves in every direction from the elastic constants under that stress. It misses instabilities at other wavevectors, and any that has healed by that strain. Wavevectors are in the conventional cell's reciprocal vectors. Gaps are those on the k-mesh. There is no spin–orbit coupling, zero-point motion or temperature.", "known_errors": "On the cases calculated so far, the main method missed its check against published measurements, most of them taken from abstracts or at second hand: a crystal's lowest limit in shear differed from the stress at an indenter's first pop-in by 38% (1.9 GPa) at the median of 22 crystals, and was the higher in 12, and the order was right in 83% of the pairs whose measurements differ by over 30%. In a sample of cases, a finer k-mesh with less smearing moved most peaks by under 1%, but several metals' by up to 7%. Where a curve pauses, the mesh can also decide whether that pause counts as the first peak, and so change the value severalfold. Single points in a second code, our DFT code, on the same structures gave most peak stresses within 2%, and all over 1 GPa within 6%. Where PBEsol's peak was estimated in the same way as HSE06's, as a test, it missed that functional's own by 1% at the median, but by over 10% in a few cases.", "peak_stress_GPa": {"r2SCAN": 89.3, "PBEsol": 92.7, "RPBE": 81.7, "HSE06": 101.6}, "agreement": "The methods span 19.9 GPa, or 22% of their mean size.", "strain_at_the_peak_percent": {"r2SCAN": 19.2, "PBEsol": 21.0, "RPBE": 19.2}, "how_the_path_ends": {"r2SCAN, PBEsol and RPBE": "The stress passes through a smooth peak."}, "earlier_instability": "In r²SCAN no tested phonon or long wave is clearly unstable at a strain of 17.5%, where the stress is 98% of its highest.", "peak_stress_over_modulus_under_this_load_r2SCAN": 0.151, "unstrained_crystal": {"space_group": "Fd-3m (227)", "conventional_cell_to_which_the_indices_refer": {"r2SCAN": {"a_ang": 3.558}, "PBEsol": {"a_ang": 3.554}, "RPBE": {"a_ang": 3.588}}, "modulus_under_this_load_from_the_elastic_constants_r2SCAN_GPa": 591, "the_same_from_a_parabola_through_the_path's_first_three_points_r2SCAN_GPa": 592, "structure_r2SCAN": {"cell_ang": [[1.779, -1.258, 1.258], [1.779, 1.258, 1.258], [0.0, 0.0, 2.516]], "atoms_ang": ["C 0.000 0.000 0.000", "C 0.890 0.000 1.258"]}}, "path_r2SCAN": {"columns": ["strain_percent", "stress_GPa", "energy_meV_per_atom", "volume_change_percent", "strain_along_z_percent", "the_C–C_bond_that_stretches_most_ang", "gap_eV"], "rows": ["0.0 | 0.0 | 0.0 | 0.0 | 0.0 | 1.541 | 4.36", "1.4 | 8.26 | 2.0 | 0.0 | 0.0 | 1.551 | 4.34", "3.5 | 20.6 | 12.7 | 0.1 | 0.1 | 1.567 | 4.27", "7.0 | 40.5 | 50.3 | 0.5 | 0.3 | 1.597 | 3.98", "10.5 | 59.2 | 111.7 | 1.0 | 0.8 | 1.634 | 3.51", "14.0 | 75.6 | 194.6 | 1.9 | 1.4 | 1.678 | 2.76", "17.5 | 87.5 | 293.8 | 3.4 | 2.5 | 1.739 | 1.6", "19.2 | 89.3 | 346.3 | 4.7 | 3.3 | 1.783 | 0.78", "20.1 | 87.8 | 371.7 | 5.5 | 3.8 | 1.814 | 0.2"]}, "tests_of_stability_r2SCAN": {"columns": ["strain_percent", "lowest_phonon", "stiffness_of_the_softest_long_wave_GPa"], "rows": ["17.5 | 15.06 THz at q = (0.5, 0.5, 0) | 239.0"]}, "path_PBEsol_strain_percent_and_stress_GPa": "0.0 0.0; 1.4 8.03; 3.5 20.0; 7.0 39.6; 10.5 58.1; 14.0 74.8; 17.5 87.9; 19.9 92.2; 21.0 92.7; 21.9 90.3", "path_RPBE_strain_percent_and_stress_GPa": "0.0 0.0; 1.4 7.63; 3.5 19.0; 7.0 37.4; 10.5 54.7; 14.0 69.8; 17.5 80.6; 18.6 81.3; 19.2 81.7; 19.8 80.6; 20.1 79.8", "at_the_highest_stress_r2SCAN": {"space_group": "C2/m (12)", "stresses_xx_yy_zz_yz_xz_xy_GPa_tension_positive": [0.02, 0.0, 0.02, 0.0, 89.3, 0.0], "bonds_in_the_cell_with_their_lengths_unstrained_and_here_ang": ["1 C–C: 1.54 to 1.78", "2 C–C: 1.54 to 1.52", "1 C–C: 1.54 to 1.45"], "structure": {"cell_ang": [[2.042, -1.26, 1.299], [2.042, 1.26, 1.299], [0.484, 0.0, 2.599]], "atoms_ang": ["C -0.024 0.000 -0.014", "C 1.166 0.000 1.314"]}}, "gaps_there_on_HSE06's_mesh_eV": {"HSE06": 1.52, "r2SCAN": 0.78}, "run_times": ["r²SCAN relaxation of the crystal, in VASP (2 atoms): 60 s on 16 vCPUs (AMD EPYC).", "r²SCAN relaxations along the path, in VASP, 3 runs (2 atoms): 887 to 1,568 s each on 16 vCPUs (AMD EPYC).", "HSE06 single point at the peak, in VASP (2 atoms): 150 s on 32 vCPUs (AMD EPYC).", "r²SCAN single point at the peak, in VASP (2 atoms): 17 s on 16 vCPUs (AMD EPYC).", "r²SCAN phonons and stiffness of the unstrained crystal, in VASP (32 atoms): 606 s on 32 vCPUs (AMD EPYC).", "r²SCAN phonons and stiffness of the strained crystal, in VASP (32 atoms): 1,626 s on 32 vCPUs (AMD EPYC).", "PBEsol relaxation of the crystal, in VASP (2 atoms): 18 s on 16 vCPUs (AMD EPYC).", "PBEsol relaxations along the path, in VASP (2 atoms): 1,196 s on 16 vCPUs (AMD EPYC).", "RPBE relaxation of the crystal, in VASP (2 atoms): 20 s on 16 vCPUs (AMD EPYC).", "RPBE relaxations along the path, in VASP, 2 runs (2 atoms): 522 to 1,465 s each on 16 vCPUs (AMD EPYC)."]}